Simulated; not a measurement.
{"series": "W clusters on bare θ-TaN(0001), ending in Ta", "what_changes": "the number of atoms", "about": "These values are gathered from the members' own records, and the series may have further members that aren't given here. A pair of members is compared in the methods that have both. The methods disagree on it if two put it in opposite orders, each by more than any stated margin, and it's otherwise too close to tell if one is within that margin. Signs are counted likewise. A percentage is null where the mean size is within the margin. Agreement between methods doesn't show that they're right.", "quantities": [{"quantity": "binding of the last atom, against a lone adatom, in eV", "methods_and_checks": ["Slab DFT in our DFT code, on the lowest flat and heaped clusters that a search with learned potentials and DFT found. Each semilocal method relaxed those, and any hybrid's or VASP's values are single points. A positive binding is a gain. One that breaks or much stretches a bond of the slab counts as reacted, and is used only where no other was found, or where most clusters react. A cluster is heaped if an atom sits on top of others, or stands over 1.2 Å above one and clearly further from the slab, so an upright one counts. Any other is called flat, and can be tilted, puckered or even three-dimensional. Either may be a saddle. This method missed our own marks against measurements. In r²SCAN+rVV10, dimers' binding on metals had a median error of 47% (0.09 eV; always guessing the measured median gives 34%), too strong in 6 of 14, with the right sign in 10 of 11 changes over 0.1 eV. Lone atoms' binding, nearly all on metals, had a median error of 26% (0.53 eV; always guessing the measured median gives 15%), too strong in 21 of 26, with the right sign in 48 of 62 changes over 0.1 eV. Whether the flat cluster of six is the lower gave the observed wetting in 50 of 59 pairs, and wrongly said 'wets' in 9 and 'does not wet' in 0, while guessing that metals alone are wetted gets 50. No nitride, silica or passivated face was among these. The search can miss a form's lowest cluster, and the slab, its mesh or a sheet's cell can be too small. A search of twice the effort from another seed, on 25 random pairs whose surface mostly stays intact, ended over 0.1 eV lower for 8 of 129 structures and as much higher for 1 (by at most 1.2 eV, or 11% of that one's binding against free atoms). It found 6 forms that the first hadn't, and missed 3. With a denser mesh (and a metal one layer thicker) or a wider sheet, the binding per atom of 12 clusters of four against free atoms moved by at most 0.09 eV (2%). Heaped less flat moved by at most 0.11 eV (10% of its mean size), but for one case whose new search missed the lowest heap, by 2.0 eV."], "members": [{"member": "2 atoms", "note": "Its own record lists doubts.", "PBEsol": 1.01, "r²SCAN+rVV10": 0.85, "RPBE": 0.83}, {"member": "3 atoms", "note": "Its own record lists doubts.", "PBEsol": 0.76, "r²SCAN+rVV10": 0.66, "RPBE": 0.58}, {"member": "4 atoms", "note": "Its own record lists doubts.", "PBEsol": 1.47, "r²SCAN+rVV10": 1.27, "RPBE": 1.17}, {"member": "5 atoms", "note": "Its own record lists doubts.", "PBEsol": 0.65, "RPBE": 0.37}, {"member": "6 atoms", "note": "Its own record lists doubts.", "PBEsol": 1.03, "r²SCAN+rVV10": 0.96, "RPBE": 0.87}]}, {"quantity": "energy per atom over the bulk metal, in eV", "methods_and_checks": ["Slab DFT in our DFT code, on the lowest flat and heaped clusters that a search with learned potentials and DFT found. Each semilocal method relaxed those, and any hybrid's or VASP's values are single points. A positive binding is a gain. One that breaks or much stretches a bond of the slab counts as reacted, and is used only where no other was found, or where most clusters react. A cluster is heaped if an atom sits on top of others, or stands over 1.2 Å above one and clearly further from the slab, so an upright one counts. Any other is called flat, and can be tilted, puckered or even three-dimensional. Either may be a saddle. This method missed our own marks against measurements. In r²SCAN+rVV10, dimers' binding on metals had a median error of 47% (0.09 eV; always guessing the measured median gives 34%), too strong in 6 of 14, with the right sign in 10 of 11 changes over 0.1 eV. Lone atoms' binding, nearly all on metals, had a median error of 26% (0.53 eV; always guessing the measured median gives 15%), too strong in 21 of 26, with the right sign in 48 of 62 changes over 0.1 eV. Whether the flat cluster of six is the lower gave the observed wetting in 50 of 59 pairs, and wrongly said 'wets' in 9 and 'does not wet' in 0, while guessing that metals alone are wetted gets 50. No nitride, silica or passivated face was among these. The search can miss a form's lowest cluster, and the slab, its mesh or a sheet's cell can be too small. A search of twice the effort from another seed, on 25 random pairs whose surface mostly stays intact, ended over 0.1 eV lower for 8 of 129 structures and as much higher for 1 (by at most 1.2 eV, or 11% of that one's binding against free atoms). It found 6 forms that the first hadn't, and missed 3. With a denser mesh (and a metal one layer thicker) or a wider sheet, the binding per atom of 12 clusters of four against free atoms moved by at most 0.09 eV (2%). Heaped less flat moved by at most 0.11 eV (10% of its mean size), but for one case whose new search missed the lowest heap, by 2.0 eV."], "members": [{"member": "2 atoms", "note": "Its own record lists doubts.", "PBEsol": 1.47, "r²SCAN+rVV10": 1.45, "RPBE": 1.25}, {"member": "3 atoms", "note": "Its own record lists doubts.", "PBEsol": 1.38, "r²SCAN+rVV10": 1.37, "RPBE": 1.2}, {"member": "4 atoms", "note": "Its own record lists doubts.", "PBEsol": 1.16, "r²SCAN+rVV10": 1.18, "RPBE": 1.02}, {"member": "5 atoms", "note": "Its own record lists doubts.", "PBEsol": 1.2, "r²SCAN+rVV10": 1.23, "RPBE": 1.07}, {"member": "6 atoms", "note": "Its own record lists doubts.", "PBEsol": 1.15, "r²SCAN+rVV10": 1.17, "RPBE": 1.03}], "agreement": {"margin": 0.04, "all methods": {"on_each_member's_sign": {"agree": 5, "disagree": 0}, "on_each_pair's_order": {"agree": 7, "disagree": 0, "too_close_to_tell": 3}}, "r²SCAN+rVV10 against PBEsol": {"on_each_member's_sign": {"agree": 5, "disagree": 0}, "on_each_pair's_order": {"agree": 8, "disagree": 0, "too_close_to_tell": 2}, "mean_difference": 0.008, "mean_absolute_difference_as_percent_of_the_mean_size": 1.6, "mean_absolute_difference_in_changes_between_members_as_percent_of_their_mean_size": 15.1}, "RPBE against PBEsol": {"on_each_member's_sign": {"agree": 5, "disagree": 0}, "on_each_pair's_order": {"agree": 7, "disagree": 0, "too_close_to_tell": 3}, "mean_difference": -0.158, "mean_absolute_difference_as_percent_of_the_mean_size": 12.4, "mean_absolute_difference_in_changes_between_members_as_percent_of_their_mean_size": 29.1}}}, {"quantity": "heaped less flat, for the whole cluster (positive if flat is lower), in eV", "methods_and_checks": ["Slab DFT in our DFT code, on the lowest flat and heaped clusters that a search with learned potentials and DFT found. Each semilocal method relaxed those, and any hybrid's or VASP's values are single points. A positive binding is a gain. One that breaks or much stretches a bond of the slab counts as reacted, and is used only where no other was found, or where most clusters react. A cluster is heaped if an atom sits on top of others, or stands over 1.2 Å above one and clearly further from the slab, so an upright one counts. Any other is called flat, and can be tilted, puckered or even three-dimensional. Either may be a saddle. This method missed our own marks against measurements. In r²SCAN+rVV10, dimers' binding on metals had a median error of 47% (0.09 eV; always guessing the measured median gives 34%), too strong in 6 of 14, with the right sign in 10 of 11 changes over 0.1 eV. Lone atoms' binding, nearly all on metals, had a median error of 26% (0.53 eV; always guessing the measured median gives 15%), too strong in 21 of 26, with the right sign in 48 of 62 changes over 0.1 eV. Whether the flat cluster of six is the lower gave the observed wetting in 50 of 59 pairs, and wrongly said 'wets' in 9 and 'does not wet' in 0, while guessing that metals alone are wetted gets 50. No nitride, silica or passivated face was among these. The search can miss a form's lowest cluster, and the slab, its mesh or a sheet's cell can be too small. A search of twice the effort from another seed, on 25 random pairs whose surface mostly stays intact, ended over 0.1 eV lower for 8 of 129 structures and as much higher for 1 (by at most 1.2 eV, or 11% of that one's binding against free atoms). It found 6 forms that the first hadn't, and missed 3. With a denser mesh (and a metal one layer thicker) or a wider sheet, the binding per atom of 12 clusters of four against free atoms moved by at most 0.09 eV (2%). Heaped less flat moved by at most 0.11 eV (10% of its mean size), but for one case whose new search missed the lowest heap, by 2.0 eV."], "members": [{"member": "4 atoms", "note": "Its own record lists doubts.", "PBEsol": 1.7, "r²SCAN+rVV10": 1.92, "RPBE": 1.46}, {"member": "5 atoms", "note": "Its own record lists doubts.", "PBEsol": 1.29, "r²SCAN+rVV10": 1.31, "RPBE": 1.08}, {"member": "6 atoms", "note": "Its own record lists doubts.", "PBEsol": 0.77, "r²SCAN+rVV10": 0.92, "RPBE": 0.7}], "agreement": {"margin": 0.05, "all methods": {"on_each_member's_sign": {"agree": 3, "disagree": 0}, "on_each_pair's_order": {"agree": 3, "disagree": 0}}, "r²SCAN+rVV10 against PBEsol": {"on_each_member's_sign": {"agree": 3, "disagree": 0}, "on_each_pair's_order": {"agree": 3, "disagree": 0}, "mean_difference": 0.13, "mean_absolute_difference_as_percent_of_the_mean_size": 10.4, "mean_absolute_difference_in_changes_between_members_as_percent_of_their_mean_size": 21.5}, "RPBE against PBEsol": {"on_each_member's_sign": {"agree": 3, "disagree": 0}, "on_each_pair's_order": {"agree": 3, "disagree": 0}, "mean_difference": -0.173, "mean_absolute_difference_as_percent_of_the_mean_size": 13.8, "mean_absolute_difference_in_changes_between_members_as_percent_of_their_mean_size": 18.3}}}]}